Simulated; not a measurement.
{"property": "how strain changes a point defect's energies", "host": "quartz-type GeO2", "formula": "GeO2", "defect": "Hf on a site of Ge paired with P on a site of Ge", "symbol": "Hf_Ge–P_Ge", "method": "Plane-wave PAW DFT, in a supercell of 126 sites with one k-point away from Γ, Gaussian smearing of 0.01 eV and no symmetry, at 0 K and without vibrations, dispersion or spin–orbit coupling. Each charge starts from its own lowest site, structure and spin, which a search of many sites, rebonded shapes and random moves had found in r²SCAN and HSE06, without strain and with an older build. HSE06 relaxed the atoms to 0.005 eV/Å without strain, and to 0.01 at each strain of the series. DD-r²SCAN and r²SCAN each moved the atoms again, without strain. Each method has its own lattice and elastic constants, and its cutoff's middle is 510 eV in HSE06, 570 eV in DD-r²SCAN and 570 eV in r²SCAN. DD-r²SCAN is a dielectric-dependent global hybrid on r²SCAN, whose 33.9% of exact exchange is the inverse of r²SCAN's optical permittivity. Each relaxed cell was searched for lower electronic states. A strained one starts from the unstrained structure and magnetic order, so another form may come lower under strain. Dipoles come from the stress less the perfect supercell's, averaged over the defect's own symmetry. Charged formation energies have Kumagai and Oba's correction, with r²SCAN's static permittivity and its slope in the strain. Their dipoles take the band edge's own slope, in place of the program's estimated offset.", "known_error": "Against measurements, and as a share of their mean size, HSE06 missed the volumes of 12 dopants in Si, Ge, GaAs and diamond by 20% on average, the pressure shifts of 16 levels in Si, Ge, GaAs and InP by 19%, and the traceless dipoles of 6 defects in Si and diamond by 26%, with every clear sign right. Most of those levels' shifts are largely the band's own. No other host was checked, and so no oxide or nitride.", "definitions": "Strain and stress are positive in tension. The conventional cell's a lies along x and its b in the plane of x and y, and tensors are listed as xx, yy, zz, yz, xz and xy. The elastic dipole is minus the formation energy's slope in the strain, with the atoms' chemical potentials fixed. The relaxation volume is that energy's slope in the pressure, where 1 Å³ is 6.24 meV/GPa. It's the crystal's change of volume at a fixed number of sites. An atom's listed neighbours are only its nearest, and may leave out bonds that are over about a tenth longer. A charged defect's values depend on where its electrons go, and have the Fermi level tied to the valence band's top unless they name the conduction band. Where a strain splits either edge, dipoles and slopes take its mean, while the series takes the highest valence state and the lowest conduction one. Under biaxial strain the crystal is a film on the named plane with a free face, and under uniaxial stress a bar along the named direction with free sides, both by linear elasticity. Slopes are for the printed orientation under each equivalent plane or direction. The series takes at each sign the one that lowers the energy most, as if the defect could turn. The values hold only for the printed form and its copies under the host's symmetry. Any form on an unlike site or along an unlike bond wasn't strained, though it can lie close in energy and have slopes of the other sign.", "notes": ["By the search it can also take the charge -1, at which it wasn't strained."], "host_crystal": {"space_group": "P3_121", "a_b_c_Å": {"HSE06": [5.066, 5.066, 5.698], "DD-r²SCAN": [4.996, 4.996, 5.633], "r²SCAN": [4.987, 4.987, 5.675]}, "volume_per_atom_Å3": {"HSE06": 14.07, "DD-r²SCAN": 13.53, "r²SCAN": 13.58}, "bulk_modulus_GPa": {"HSE06": 37, "DD-r²SCAN": 39, "r²SCAN": 40}, "elastic_constants_in_HSE06_GPa": {"C11": 62, "C12": 19, "C13": 22, "C14": -3, "C24": 3, "C33": 99, "C44": 37, "C56": -3, "C66": 22}, "band_gap_eV": {"HSE06": 5.51, "DD-r²SCAN": 7.84, "r²SCAN": 4.22}, "gap_under_pressure_meV_per_GPa": {"HSE06": 56.0, "DD-r²SCAN": 51.3, "r²SCAN": 41.7}, "dipole_to_add_per_unit_charge_for_the_conduction_band_in_HSE06_eV": [2.2, 2.2, 1.5, 0.0, 0.0, 0.0]}, "states": [{"charge": 1, "net_spin_μB": 0, "structure_in_HSE06": {"point_group_within_0.1_Å": "1", "in_words": "One P has 4 O at 1.52 to 1.54 Å, and lies 0.21 Å from a site of Ge, which in the perfect crystal has 4 neighbours at a mean 1.74 Å. One Hf has 4 O at 1.91 to 2.01 Å, and lies on a site of Ge, which in the perfect crystal has 4 neighbours at a mean 1.74 Å. The host's other largest moves are O by 0.42 Å and O by 0.31 Å.", "nearest_atoms_Å": ["Hf 1.33 -0.23 -0.98", "P -1.33 0.19 0.98", "O 0.08 0.40 0.47", "O -1.89 1.52 1.48", "O -1.34 -0.84 2.12", "O -2.17 -0.34 -0.21", "O 1.30 1.08 -2.37", "O 0.68 -1.86 -1.74", "O 3.10 -0.44 -0.27"]}, "Bader_charges_and_volumes_in_HSE06": "P +3.93 e and 2.7 Å³; Hf +2.74 e and 12.4 Å³; the perfect host's Ge +2.60 e and 7.5 Å³; the perfect host's O -1.30 e and 17.3 Å³", "elastic_dipole_eV": {"HSE06": [3.4, 0.4, 2.4, 0.8, -0.4, 3.5], "DD-r²SCAN": [3.4, 0.2, 2.6, 0.9, -0.3, 3.6], "r²SCAN": [3.4, 0.3, 2.5, 0.9, -0.1, 3.2]}, "relaxation_volume_Å3": {"HSE06": 8.7, "DD-r²SCAN": 8.3, "r²SCAN": 7.9}, "relaxation_volume_with_the_Fermi_level_at_the_conduction_band_Å3": {"HSE06": 17.7, "DD-r²SCAN": 16.5, "r²SCAN": 14.6}, "slopes_of_the_formation_energy": {"meV_per_%_of_biaxial_strain": {"(0 0 1)": {"HSE06": -28, "DD-r²SCAN": -26, "r²SCAN": -26}}, "meV_per_%_of_strain_under_uniaxial_stress": {"[1 0 0]": {"HSE06": -30, "DD-r²SCAN": -31, "r²SCAN": -29}, "[1 1 0]": {"HSE06": -38, "DD-r²SCAN": -39, "r²SCAN": -35}, "[0 1 0]": {"HSE06": 37, "DD-r²SCAN": 41, "r²SCAN": 38}}}}], "agreement_of_the_methods": "Each of the defect's volumes and slopes has 3 methods. Of the 6 that aren't close to zero, they agree on every sign, and their range is a median 9% of the largest size.", "series_in_HSE06": {"hydrostatic_pressure": {"volume_change_%": [-1.5, 0.0, 1.5], "pressure_GPa": [0.57, 0.0, -0.55], "band_gap_eV": [5.543, 5.513, 5.48], "charge_+1": {"change_in_formation_energy_meV": [32, 0, -33], "the_same_at_the_conduction_band_meV": [62, 0, -66], "mean_distance_from_P_to_its_4_nearest_O_Å": [1.531, 1.531, 1.532], "mean_distance_from_Hf_to_its_4_nearest_O_Å": [1.939, 1.939, 1.94]}}, "biaxial_strain_on_(0 0 1)": {"strain_%": [-2.0, -1.0, 0.0, 1.0, 2.0], "stress_GPa": [-1.51, -0.73, 0.0, 0.7, 1.36], "volume_change_per_unit_strain": 1.55, "band_gap_eV": [5.557, 5.546, 5.513, 5.474, 5.432], "rise_of_the_valence_top_beyond_its_mean_slope_meV": [26, 3, 0, 0, 0], "charge_+1": {"change_in_formation_energy_meV": [80, 31, 0, -30, -61], "the_same_at_the_conduction_band_meV": [124, 64, 0, -69, -142], "mean_distance_from_P_to_its_4_nearest_O_Å": [1.531, 1.531, 1.531, 1.531, 1.531], "mean_distance_from_Hf_to_its_4_nearest_O_Å": [1.939, 1.939, 1.939, 1.939, 1.94]}}, "uniaxial_stress_along_[1 0 0]_unless_another_is_named": {"strain_%": [-1.0, 0.0, 1.0], "stress_GPa": [-0.52, 0.0, 0.54], "volume_change_per_unit_strain": 0.58, "band_gap_eV": [5.525, 5.513, 5.498], "charge_+1": {"direction": ["[0 1 0]", null, "[1 1 0]"], "change_in_formation_energy_meV": [-36, 0, -41], "the_same_at_the_conduction_band_meV": [-24, 0, -56], "mean_distance_from_P_to_its_4_nearest_O_Å": [1.531, 1.531, 1.531], "mean_distance_from_Hf_to_its_4_nearest_O_Å": [1.94, 1.939, 1.939]}}}, "run_times": ["HSE06 relaxation and search for lower states of the perfect supercell, in the DFT code (126 atoms): 28 s on one H200.", "HSE06 relaxation and search for lower states, in the DFT code (126 atoms): 28 s on one H100.", "HSE06 relaxations and searches for lower states under strain of the perfect supercell, in the DFT code, 4 runs (126 atoms): 42 to 70 s each on one H200.", "HSE06 relaxations and searches for lower states under strain, in the DFT code (126 atoms): 162 s on one H100.", "DD-r²SCAN relaxation and search for lower states of the perfect supercell, in the DFT code (126 atoms): 34 s on one H200.", "DD-r²SCAN relaxation and search for lower states, in the DFT code (126 atoms): 48 s on one H100.", "r²SCAN relaxation and search for lower states of the perfect supercell, in the DFT code (126 atoms): 163 s on 8 vCPUs (AMD EPYC).", "r²SCAN relaxation and search for lower states, in the DFT code (126 atoms): 195 s on 8 vCPUs (AMD EPYC 9755)."]}